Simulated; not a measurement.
{"formula": "Y4SnSbTe2", "space_group": "P2/m", "property": "Bader charges", "method": {"name": "r²SCAN+rVV10, with Bader's analysis of the density", "program": "our DFT code", "known_error": "In our tests on over 100 crystals, our DFT code's and VASP's mean charges of an element differed by 0.01 e in the median, and by about 0.3 e at most, in perchlorates, where our DFT code's match a calculation with all the electrons."}, "notes": ["A Bader charge is not an oxidation state: in a salt it's usually smaller, and in an alloy it also counts how the atoms share the space.", "Our own script averages the atoms' charges, and gives any maximum of the density on a bond between two like atoms of a non-metal or metalloid to those atoms.", "Electrons between the atoms, as in an electride, count as an atom's unless the density has a maximum there.", "The values leave out spin–orbit coupling."], "structure": {"cell": {"a": 7.575, "b": 4.37, "c": 7.579, "beta": 109.48}, "sites": [["Y", "2m", 0.2509, 0, 0.7633], ["Y", "2n", 0.2426, 0.5, 0.2363], ["Sn", "1a", 0, 0, 0], ["Sb", "1e", 0.5, 0.5, 0], ["Te", "1f", 0, 0.5, 0.5], ["Te", "1g", 0.5, 0, 0.5]], "relaxed_in": "r²SCAN+rVV10", "starting_structure": "a guess, made by putting other elements into a known structure and scaling its cell"}, "values": {"mean_charges_e": {"Y": 1.7, "Sn": -2.01, "Sb": -1.84, "Te": -1.47}, "mean_basin_volumes_Å3": {"Y": 17.2, "Sn": 42.0, "Sb": 41.9, "Te": 42.0}}, "ground_state": {"method": "r²SCAN+rVV10", "program": "our DFT code", "energy_above_hull_meV_per_atom": 1, "magnetic_order": "none"}, "run_times": {"this_property": ["Our DFT code, r²SCAN+rVV10 single point with Bader charges (8 atoms, 384 k-points): 14 s on 16 vCPUs (AMD EPYC)."]}}